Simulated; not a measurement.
{"material": "Cmcm ZrSi(111) on Fm-3m ZrO₂(111)", "family": "metals on semiconductors and insulators", "design": {"substrate": "ZrO2 Fm-3m", "film": "ZrSi", "fit": 1}, "method": "One abrupt interface between two stoichiometric slabs in vacuum, at 0 K, with the film strained to the substrate. Indices are on the axes of each space group's standard setting. Each crystal was relaxed beforehand in r²SCAN+rVV10 in VASP. The learned potential PET-MAD ranked its faces and endings, and with D3 chose the arrangement, and but for magnetic metals and some other magnets set the film's thinning and inner displacements and each slab's far face, which DFT holds as they are. r²SCAN+rVV10 in our DFT code (PAW, 480 eV, dipole correction) relaxed up to 6 Å on each side of the interface, and the same atoms of each slab alone, for up to three pairs of endings. The values are those of the pair with the highest work of separation less the cost of its two cuts, which is the potential's less what the bare slabs gain in DFT. Band edges are those of the unstrained bulk crystals in HSE06, plus any spin–orbit shift from r²SCAN in VASP, lined up by the atoms' potentials in each slab's middle, and followed to the interface along any field there.", "check_against_measurements": {"summary": "The barriers were compared with published measurements on 249 pairs, whatever face was measured and with a pair's two barriers related by its measured gap, and were 0.45 eV off for electrons and 0.53 for holes (root mean square), with the largest misses on wide gaps. Their differences between two substrates under one metal beat predicting none, though for electrons only narrowly without the gaps of over 5 eV, but those between two metals on one substrate didn't: they were 0.44 eV off against 0.38, though 70% of those measured at 0.2 eV or more had the right sign. The works were compared with those of 62 pairs, mostly from liquid drops on ceramics or glass and then raised by 28% (the median by which the solid metals' calculated surface energies exceed their liquids' measured surface tensions), and were 0.76 J/m² too high on average, most of all on nitrides, SiC and diamond, and their differences were worse than predicting none (1.04 against 0.54 J/m²). The dipole is unchecked. Where two metals' barriers were calculated to differ by 0.65 eV or more, the measured difference was typically a third of that, so a ranking of metals is the calculation's, and may not hold in real contacts. The 25 electron barriers that were calculated at 0.6 eV or less, with 1.5 eV or more for holes, were 0.5 eV too low on average. About a fifth of the library was added after this comparison: most of its magnets, ordered alloys and semimetals, every crystal of over 24 atoms, and those with Pr, Nd or a noble gas. Eleven electron barriers with those metals, seven of them Cr's, were then 0.77 eV off, or 0.43 without Cr on BN, which was 2.2 eV too low. Three more were stopped unfinished.", "properties": {"electron barrier": {"bar": "missed, with an error in a change of substrate of 0.63 eV, against a bar of 0.40 and 1.31 for predicting no change", "least_change_taken_as_resolved": "0.65 eV"}, "hole barrier": {"bar": "missed, with an error in a change of substrate of 0.80 eV, against a bar of 0.40 and 1.71 for predicting no change", "least_change_taken_as_resolved": "0.8 eV"}}, "failed": {"a barrier's change between two metals on one substrate": "an error of 0.44 eV, against a bar of 0.40 and 0.38 for predicting no change", "work of separation": "an error in a change of 1.04 J/m², against a bar of 0.45 and 0.54 for predicting no change"}}, "known_limit": "Against measurements of liquid metals on crystals with a gap, this method's works of separation did worse than predicting no change. They are those of ideal, clean faces, and can be many times the measured ones, above all on diamond, SiC and nitrides. Our DFT code often warns that a k-mesh, which is shifted off Γ, lacks the crystal's symmetry. For 107 bulk crystals with that warning, the HSE06 gaps were within 0.1 eV of VASP's. Its effect on the slabs is untested.", "warnings": ["Nothing tests how far the two crystals would react in time, or whether this interface could be grown. Other faces, endings or oxygen contents can give very different values."], "substrate": {"formula": "ZrO2", "space_group": "Fm-3m", "lattice_lengths_A": [5.081, 5.081, 5.081], "face": "(111)", "cells_in_the_ending": 1, "outer_planes_before_relaxing": "O, Zr at 0.7 Å, O at 1.5 Å, O at 2.9 Å", "on_the_relaxed_bare_face": "each element's outermost atom lies at a depth of 0.0 Å for O and 0.8 Å for Zr", "hse06_gap_eV": 5.0, "r2scan_rvv10_gap_without_spin_orbit_coupling_eV": 3.89, "spin_orbit_coupling_included": true, "bare_ionisation_energy_eV": 7.88, "bare_electron_affinity_eV": 2.89}, "film": {"formula": "ZrSi", "space_group": "Cmcm", "lattice_lengths_A": [3.763, 9.933, 3.751], "face": "(111)", "cells_in_the_ending": 1, "outer_planes_before_relaxing": "ZrSi, ZrSi at 0.8 Å, ZrSi at 2.7 Å", "on_the_relaxed_bare_face": "each element's outermost atom lies at a depth of 0.0 Å for Si and 0.4 Å for Zr", "note": "The lattice lengths are the unstrained crystal's, and the bare levels the strained film's.", "bare_work_function_eV": 4.14}, "fit": "3 cells of ZrSi(111) on 7 of ZrO₂(111), with [11-2] along [1-21], in 78.2 Å² and 207 atoms; the film is strained by −0.2% and −4.3% in the plane and +1.1% along its normal", "values": {"electron_barrier_eV": 0.77, "hole_barrier_eV": 4.22, "work_of_separation_J_per_m2": 1.18, "shortest_distance_across_A": 1.8, "interface_dipole_eV": 0.48}, "standard_errors": {}, "definitions": {"electron_barrier_eV": "The substrate's conduction edge less the Fermi level.", "hole_barrier_eV": "The Fermi level less the substrate's valence edge.", "work_of_separation_J_per_m2": "The energy to part the interface into two relaxed slabs, with the film still strained.", "shortest_distance_across_A": "The shortest distance between an atom of the substrate and one of the film.", "interface_dipole_eV": "How far joining raises the film's levels against the substrate's, from where a common vacuum level puts them."}, "search": ["the learned potential PET-MAD, with D3's dispersion, relaxed 32 placings, and has a work of separation of 1.55 J/m² for this one", "ZrO₂ ends, before relaxing and in one cell of its face, in O, Zr at 0.7 Å, O at 1.5 Å, O at 2.9 Å", "ZrSi ends, before relaxing and in one cell of its face, in ZrSi, ZrSi at 0.8 Å, ZrSi at 2.7 Å"], "other_endings": [], "bonding": "shortest distance across 1.80 Å (Si–O, the film's atom first); contacts within 1.17 times their covalent radii and 0.7 Å of both atoms' shortest: Si–O 1.3 per nm² at 1.80 Å, Zr–O 7.7 per nm² at 2.09–2.77 Å, Si–Zr 2.6 per nm² at 2.87–2.88 Å, Zr–Zr 1.3 per nm² at 3.90 Å", "structure": {"cell_A": [[0.0, 6.223, 0.0], [-12.574, -3.111, 0.0], [0.0, 0.0, 46.08]], "symbols": "O Zr O O Zr O O Zr O O Zr O O Zr O O Zr O O Zr O O Zr O O Zr O O Zr O O Zr O O Zr O O Zr O O Zr O O Zr O O Zr O O Zr O O Zr O O Zr O O Zr O O Zr O O Zr O O Zr O O Zr O O Zr O O Zr O O Zr O O Zr O O Zr O O Zr O O Zr O O Zr O O Zr O O Zr O O Zr O O Zr O O Zr O O Zr O O Zr O O Zr O O Zr O O Zr O O Zr O O Zr O O Zr O O Zr O O Zr O O Zr O O Zr O Si Zr Zr Si Si Zr Zr Si Si Zr Zr Si Si Zr Zr Si Si Zr Zr Si Si Zr Zr Si Si Zr Zr Si Si Zr Zr Si Si Zr Zr Si Si Zr Zr Si Si Zr Zr Si Si Zr Zr Si Si Zr Zr Si Si Zr Zr Si Si Zr Zr Si", "substrate_atoms": 147, "positions_from_the_learned_potential_A": [[-10.77, 2.07, 6.81], [-10.78, -0.01, 7.61], [-8.98, 1.04, 8.35], [-10.78, -0.0, 9.76], [-8.99, 1.03, 10.5], [-10.78, 2.07, 11.23], [-8.98, 1.04, 12.7], [-10.78, 2.07, 13.43], [-10.78, -0.0, 14.17], [-10.78, 2.07, 15.63], [-10.78, -0.0, 16.37], [-8.98, 1.04, 17.1], [-10.78, -0.0, 18.57], [-8.98, 1.04, 19.3], [-10.78, 2.07, 20.03], [-8.97, 1.04, 21.52], [-10.78, 2.05, 22.17], [-10.75, -0.04, 22.93], [-10.87, 1.89, 24.55], [-10.59, -0.11, 25.18], [-8.84, 1.09, 26.05], [-7.18, 2.07, 6.81], [-7.19, -0.01, 7.61], [-5.39, 1.04, 8.35], [-7.18, -0.0, 9.76], [-5.39, 1.03, 10.5], [-7.18, 2.07, 11.23], [-5.39, 1.04, 12.7], [-7.19, 2.07, 13.43], [-7.19, -0.0, 14.17], [-7.19, 2.07, 15.63], [-7.19, -0.0, 16.37], [-5.39, 1.04, 17.1], [-7.19, -0.0, 18.57], [-5.39, 1.04, 19.3], [-7.19, 2.07, 20.03], [-5.4, 1.04, 21.49], [-7.15, 2.09, 22.18], [-7.15, 0.1, 23.02], [-7.13, 2.2, 24.49], [-7.16, 0.16, 25.12], [-5.31, 1.0, 25.89], [-8.98, -1.04, 6.81], [-8.98, 3.1, 7.61], [-7.18, 4.15, 8.35], [-8.98, 3.11, 9.76], [-7.19, 4.15, 10.5], [-8.98, -1.04, 11.23], [-7.19, 4.15, 12.7], [-8.98, -1.04, 13.43], [-8.98, 3.11, 14.17], [-8.98, -1.04, 15.63], [-8.98, 3.11, 16.37], [-7.19, 4.15, 17.1], [-8.98, 3.11, 18.57], [-7.19, 4.15, 19.3], [-8.98, -1.04, 20.03], [-7.22, 4.17, 21.57], [-9.0, -1.02, 22.17], [-9.05, 3.07, 23.01], [-8.9, -1.02, 24.43], [-9.09, 2.99, 25.06], [-7.88, 4.09, 26.44], [-3.59, 2.07, 6.81], [-3.59, -0.01, 7.61], [-1.79, 1.04, 8.35], [-3.59, -0.0, 9.76], [-1.8, 1.03, 10.5], [-3.59, 2.07, 11.23], [-1.8, 1.04, 12.7], [-3.59, 2.07, 13.43], [-3.59, 0.0, 14.17], [-3.59, 2.07, 15.63], [-3.59, -0.0, 16.37], [-1.8, 1.04, 17.1], [-3.59, -0.0, 18.57], [-1.8, 1.04, 19.3], [-3.59, 2.07, 20.03], [-1.81, 0.97, 21.55], [-3.61, 2.04, 22.2], [-3.76, 0.02, 23.08], [-3.58, 2.16, 24.41], [-3.52, -0.06, 25.25], [-1.75, 1.06, 25.67], [-5.39, -1.04, 6.81], [-5.39, 3.1, 7.61], [-3.59, 4.15, 8.35], [-5.39, 3.11, 9.76], [-3.6, 4.15, 10.5], [-5.39, -1.04, 11.23], [-3.59, 4.15, 12.7], [-5.39, -1.04, 13.43], [-5.39, 3.11, 14.17], [-5.39, -1.04, 15.63], [-5.39, 3.11, 16.37], [-3.59, 4.15, 17.1], [-5.39, 3.11, 18.57], [-3.59, 4.15, 19.3], [-5.39, -1.04, 20.03], [-3.57, 4.17, 21.55], [-5.4, -1.04, 22.22], [-5.36, 3.11, 22.92], [-5.63, -1.19, 24.59], [-5.24, 3.08, 25.13], [-3.58, 4.18, 25.99], [-12.57, -1.04, 6.81], [-0.0, 6.21, 7.61], [-10.78, -2.08, 8.35], [-12.57, 3.11, 9.76], [-10.78, -2.08, 10.5], [-12.57, -1.04, 11.23], [-10.78, -2.07, 12.7], [0.0, 2.07, 13.43], [-0.0, 0.0, 14.17], [0.0, 2.07, 15.63], [-0.0, 0.0, 16.37], [-10.78, -2.07, 17.1], [-0.0, 0.0, 18.57], [-10.78, -2.07, 19.3], [0.0, 2.07, 20.03], [-10.75, -2.1, 21.49], [-12.53, -1.02, 22.2], [-12.48, -2.98, 23.07], [-12.45, -0.83, 24.61], [-0.03, 0.05, 25.13], [-10.68, -2.19, 25.98], [-1.79, 5.19, 6.81], [-1.8, 3.1, 7.61], [-12.57, 1.04, 8.35], [-1.8, 3.11, 9.76], [-0.0, 4.15, 10.5], [-1.8, 5.18, 11.23], [-0.0, 4.15, 12.7], [-1.8, 5.19, 13.43], [-1.8, 3.11, 14.17], [-1.8, 5.19, 15.63], [-1.8, 3.11, 16.37], [-0.0, 4.15, 17.1], [-1.8, 3.11, 18.57], [0.0, 4.15, 19.3], [-1.8, 5.19, 20.03], [-0.02, 4.21, 21.57], [-1.84, 5.19, 22.18], [-1.74, 3.01, 22.96], [-1.84, 5.17, 24.26], [-1.79, 3.13, 25.04], [-0.56, 4.49, 26.16], [-5.07, 1.26, 39.27], [-6.78, 3.23, 38.87], [-7.58, 0.09, 38.34], [-9.29, 2.15, 38.43], [-7.62, 2.27, 36.54], [-5.12, 1.2, 36.4], [-10.15, 1.18, 35.84], [-7.68, 0.09, 35.65], [-10.15, 3.37, 33.98], [-7.67, 2.3, 33.8], [-8.51, -0.86, 33.25], [-10.22, 1.19, 33.07], [-8.5, 1.34, 31.35], [-10.21, 3.37, 31.21], [-6.88, 3.35, 30.57], [-8.58, -0.83, 30.47], [-11.06, 2.38, 28.76], [-8.59, 1.28, 28.52], [-5.2, 1.27, 28.05], [-6.87, 3.33, 27.7], [-0.88, 4.37, 39.27], [-2.59, 0.12, 38.87], [-3.39, 3.21, 38.34], [-5.1, -0.96, 38.43], [-3.43, -0.84, 36.54], [-0.93, 4.31, 36.4], [-5.96, 4.29, 35.84], [-3.49, 3.2, 35.65], [-5.96, 0.26, 33.98], [-3.48, -0.82, 33.8], [-4.32, 2.26, 33.25], [-6.03, 4.3, 33.07], [-4.34, 4.45, 31.34], [-6.04, 0.26, 31.19], [-2.69, 0.24, 30.71], [-4.4, 2.28, 30.46], [-6.84, -0.71, 28.73], [-4.36, 4.4, 28.47], [-0.98, 4.45, 28.16], [-2.7, 0.21, 28.03], [-9.26, -1.86, 39.27], [-10.97, 0.12, 38.87], [-11.77, 3.21, 38.34], [-0.91, 2.15, 38.43], [-11.81, -0.84, 36.54], [-9.31, -1.91, 36.4], [-1.76, 1.18, 35.84], [-11.87, 3.2, 35.65], [-1.77, 3.37, 33.98], [-11.86, -0.82, 33.8], [-0.12, 5.37, 33.25], [-1.84, 1.19, 33.07], [-0.11, 1.34, 31.44], [-1.85, 3.36, 31.24], [-11.05, 0.23, 30.69], [-0.18, 5.38, 30.56], [-2.66, 2.41, 28.74], [-0.21, 1.32, 28.8], [-9.44, -1.84, 28.08], [-11.12, 0.15, 27.99]], "relaxed_positions_A": [[-10.77, 2.07, 6.81], [-10.78, -0.01, 7.61], [-8.98, 1.04, 8.35], [-10.78, -0.0, 9.76], [-8.99, 1.03, 10.5], [-10.78, 2.07, 11.23], [-8.98, 1.04, 12.7], [-10.78, 2.07, 13.43], [-10.78, 0.0, 14.17], [-10.78, 2.07, 15.63], [-10.78, 0.0, 16.37], [-8.98, 1.04, 17.1], [-10.78, 0.0, 18.57], [-8.98, 1.04, 19.3], [-10.78, 2.07, 20.03], [-8.96, 1.05, 21.49], [-10.79, 2.06, 22.22], [-10.73, -0.05, 22.89], [-10.87, 1.89, 24.49], [-10.59, -0.12, 25.22], [-8.89, 1.08, 25.97], [-7.18, 2.07, 6.81], [-7.19, -0.01, 7.61], [-5.39, 1.04, 8.35], [-7.18, -0.0, 9.76], [-5.39, 1.03, 10.5], [-7.18, 2.07, 11.23], [-5.39, 1.04, 12.7], [-7.19, 2.07, 13.43], [-7.19, 0.0, 14.17], [-7.19, 2.07, 15.63], [-7.19, 0.0, 16.37], [-5.39, 1.04, 17.1], [-7.19, 0.0, 18.57], [-5.39, 1.04, 19.3], [-7.19, 2.07, 20.03], [-5.4, 1.03, 21.46], [-7.14, 2.09, 22.22], [-7.15, 0.11, 23.01], [-7.12, 2.19, 24.49], [-7.15, 0.18, 25.21], [-5.28, 1.0, 25.89], [-8.98, -1.04, 6.81], [-8.98, 3.1, 7.61], [-7.18, 4.15, 8.35], [-8.98, 3.11, 9.76], [-7.19, 4.15, 10.5], [-8.98, -1.04, 11.23], [-7.19, 4.15, 12.7], [-8.98, -1.04, 13.43], [-8.98, 3.11, 14.17], [-8.98, -1.04, 15.63], [-8.98, 3.11, 16.37], [-7.19, 4.15, 17.1], [-8.98, 3.11, 18.57], [-7.19, 4.15, 19.3], [-8.98, -1.04, 20.03], [-7.21, 4.18, 21.53], [-8.98, -1.01, 22.22], [-9.04, 3.07, 23.0], [-8.88, -1.02, 24.42], [-9.08, 2.98, 25.08], [-7.86, 4.05, 26.45], [-3.59, 2.07, 6.81], [-3.59, -0.01, 7.61], [-1.79, 1.04, 8.35], [-3.59, -0.0, 9.76], [-1.8, 1.03, 10.5], [-3.59, 2.07, 11.23], [-1.8, 1.04, 12.7], [-3.59, 2.07, 13.43], [-3.59, 0.0, 14.17], [-3.59, 2.07, 15.63], [-3.59, 0.0, 16.37], [-1.8, 1.04, 17.1], [-3.59, 0.0, 18.57], [-1.8, 1.04, 19.3], [-3.59, 2.07, 20.03], [-1.82, 0.96, 21.5], [-3.6, 2.04, 22.24], [-3.75, 0.03, 23.07], [-3.61, 2.18, 24.4], [-3.5, -0.05, 25.29], [-1.75, 1.05, 25.56], [-5.39, -1.04, 6.81], [-5.39, 3.1, 7.61], [-3.59, 4.15, 8.35], [-5.39, 3.11, 9.76], [-3.6, 4.15, 10.5], [-5.39, -1.04, 11.23], [-3.59, 4.15, 12.7], [-5.39, -1.04, 13.43], [-5.39, 3.11, 14.17], [-5.39, -1.04, 15.63], [-5.39, 3.11, 16.37], [-3.59, 4.15, 17.1], [-5.39, 3.11, 18.57], [-3.59, 4.15, 19.3], [-5.39, -1.04, 20.03], [-3.57, 4.19, 21.53], [-5.41, -1.03, 22.28], [-5.37, 3.1, 22.9], [-5.67, -1.2, 24.55], [-5.23, 3.1, 25.17], [-3.59, 4.2, 25.94], [-12.57, -1.04, 6.81], [-0.0, 6.21, 7.61], [-10.78, -2.08, 8.35], [-12.57, 3.11, 9.76], [-10.78, -2.08, 10.5], [-12.57, -1.04, 11.23], [-10.78, -2.07, 12.7], [0.0, 2.07, 13.43], [0.0, 0.0, 14.17], [0.0, 2.07, 15.63], [0.0, 0.0, 16.37], [-10.78, -2.07, 17.1], [0.0, 0.0, 18.57], [-10.78, -2.07, 19.3], [0.0, 2.07, 20.03], [-10.75, -2.11, 21.47], [-12.53, -1.02, 22.27], [-12.5, -2.98, 23.07], [-12.45, -0.78, 24.53], [-0.01, 0.03, 25.18], [-10.69, -2.17, 25.91], [-1.79, 5.19, 6.81], [-1.8, 3.1, 7.61], [-12.57, 1.04, 8.35], [-1.8, 3.11, 9.76], [-0.0, 4.15, 10.5], [-1.8, 5.18, 11.23], [0.0, 4.15, 12.7], [-1.8, 5.19, 13.43], [-1.8, 3.11, 14.17], [-1.8, 5.19, 15.63], [-1.8, 3.11, 16.37], [0.0, 4.15, 17.1], [-1.8, 3.11, 18.57], [0.0, 4.15, 19.3], [-1.8, 5.19, 20.03], [-0.02, 4.22, 21.55], [-1.84, 5.19, 22.21], [-1.76, 2.99, 22.92], [-1.84, 5.12, 24.24], [-1.78, 3.13, 25.06], [-0.53, 4.49, 26.13], [-5.11, 1.26, 39.33], [-6.82, 3.23, 38.94], [-7.62, 0.09, 38.41], [-9.33, 2.15, 38.49], [-7.65, 2.27, 36.6], [-5.16, 1.2, 36.46], [-10.18, 1.18, 35.91], [-7.72, 0.09, 35.71], [-10.18, 3.37, 34.04], [-7.71, 2.29, 33.87], [-8.54, -0.86, 33.31], [-10.26, 1.18, 33.14], [-8.5, 1.32, 31.43], [-10.22, 3.35, 31.27], [-6.85, 3.31, 30.63], [-8.56, -0.86, 30.52], [-11.03, 2.38, 28.76], [-8.56, 1.26, 28.65], [-5.19, 1.26, 28.09], [-6.87, 3.3, 27.75], [-0.92, 4.37, 39.33], [-2.63, 0.11, 38.94], [-3.43, 3.2, 38.41], [-5.14, -0.96, 38.49], [-3.46, -0.84, 36.6], [-0.97, 4.31, 36.46], [-5.99, 4.29, 35.91], [-3.53, 3.2, 35.71], [-5.99, 0.26, 34.04], [-3.51, -0.82, 33.87], [-4.35, 2.26, 33.31], [-6.06, 4.3, 33.14], [-4.33, 4.43, 31.41], [-6.04, 0.25, 31.24], [-2.67, 0.22, 30.74], [-4.37, 2.26, 30.51], [-6.81, -0.72, 28.74], [-4.36, 4.38, 28.6], [-0.93, 4.43, 28.18], [-2.67, 0.18, 28.04], [-9.3, -1.86, 39.33], [-11.01, 0.11, 38.94], [-11.81, 3.2, 38.41], [-0.95, 2.15, 38.49], [-11.85, -0.84, 36.6], [-9.35, -1.91, 36.46], [-1.8, 1.18, 35.91], [-11.91, 3.2, 35.71], [-1.8, 3.37, 34.04], [-11.9, -0.82, 33.87], [-0.16, 5.37, 33.31], [-1.87, 1.18, 33.14], [-0.12, 1.32, 31.5], [-1.86, 3.35, 31.28], [-11.04, 0.2, 30.75], [-0.16, 5.36, 30.6], [-2.62, 2.41, 28.67], [-0.18, 1.3, 28.86], [-9.39, -1.86, 28.11], [-11.08, 0.11, 28.04]], "largest_force_eV_per_A": 0.015}, "run_times": ["structure search with the learned potential PET-MAD and D3 (207 atoms): 379 s on 16 vCPUs (Intel Xeon).", "r²SCAN+rVV10 potentials and edges of a bulk crystal in our DFT code (3 atoms): 3 s on 16 vCPUs (AMD EPYC).", "HSE06 band edges of a bulk crystal in our DFT code (3 atoms): 7 s on 16 vCPUs (Intel Xeon).", "r²SCAN+rVV10 relaxation of a slab in our DFT code, 3 runs (60 to 207 atoms): 60 to 1,486 s each on 16 vCPUs (AMD EPYC, Intel Xeon).", "r²SCAN+rVV10 single point of a slab in our DFT code (207 atoms): 246 s on 60 vCPUs (AMD EPYC).", "r²SCAN+rVV10 single point of a slab in our DFT code, 2 runs (60 to 147 atoms): 121 to 517 s each on 16 vCPUs (Intel Xeon)."]}